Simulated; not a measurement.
{"property": "ideal tensile strength", "host": "Pd", "host_structure": "fcc", "load": "tension along [1 0 0]", "series": ["Ideal strengths of fcc Pd", "The ideal strength of fcc crystals in tension along [1 0 0]"], "definition": "The crystal is stretched along [1 0 0], which is z, with its atoms and the other five stresses relaxed. The x axis is along [0 1 0]. The ideal strength is the first peak of the true stress against the engineering strain, along a path that keeps the cell's periodicity and the symmetry that the load leaves. It is an upper bound for a crystal with no defects, and real ones usually fail far below it.", "method": "r²SCAN, PBEsol and RPBE each relaxed the crystal and followed its own path, in VASP 6.6.1 (a patched build), in a cell of 1 atom with 19,683 k-points and Methfessel–Paxton smearing of 0.16 eV. All values are from plane waves to 600 eV and the PAW dataset Pd_sv_GW. Stresses were corrected for the basis's Pulay stress. An optimiser of ours relaxed whatever the load's symmetry leaves free, until what was left should change the stress by about 1% or 0.02 GPa, though a point, even the peak, can be some 6% high where the crystal is about to give way. The highest point was then nudged, within that symmetry, and relaxed again more tightly. A fall of under 2% or 0.12 GPa isn't counted as a peak. The peak is the highest calculated point, so its strain can be off by half a step, and its stress can be about 2% low. The runs had no spin, and at the highest stress a start from parallel moments found no lower state. r²SCAN's path was tested near its highest stress, and further back if it was unstable there. The test took the phonons by finite displacements (Phonopy), at the 32 wavevectors of a supercell of 32 atoms with 216 k-points, and long waves in every direction from the elastic constants under that stress. It misses instabilities at other wavevectors, and any that has healed by that strain. Wavevectors are in the conventional cell's reciprocal vectors. There is no spin–orbit coupling, zero-point motion or temperature.", "known_errors": "On the cases calculated so far, the main method missed its check against published measurements, most of them taken from abstracts or at second hand: the limit in tension should be at least the strength of the best whiskers, nanowires and sheets, and was 2.4 times that at the median of 31 axes. But it was over 10% below in 5, mostly fcc metals along [1 1 0], whose measurements are themselves doubtful. Over all, the order was right in 84% of the pairs whose measurements differ by over 30%. In a sample of cases, a finer k-mesh with less smearing moved most peaks by under 1%, but several metals' by up to 7%. Where a curve pauses, the mesh can also decide whether that pause counts as the first peak, and so change the value severalfold. Single points in a second code, our DFT code, on the same structures gave most peak stresses within 2%, and all over 1 GPa within 6%. A metal's first slope is less certain than its peak. ", "doubts": ["r²SCAN gives the unstrained Pd moments of up to 0.46 μB, which lower it by 13 meV an atom. It isn't a ferromagnet, so that was taken as the functional's error, and its own atoms were given no moments."], "peak_stress_GPa": {"r2SCAN": 24.4, "PBEsol": 28.4, "RPBE": 20.4}, "strain_at_the_peak_percent": {"r2SCAN": 37.5, "PBEsol": 37.5, "RPBE": 35.0}, "how_the_path_ends": {"r2SCAN, PBEsol and RPBE": "The stress passes through a smooth peak."}, "peak_stress_over_modulus_under_this_load_r2SCAN": 0.373, "unstrained_crystal": {"space_group": "Fm-3m (225)", "conventional_cell_to_which_the_indices_refer": {"r2SCAN": {"a_ang": 3.91}, "PBEsol": {"a_ang": 3.876}, "RPBE": {"a_ang": 3.979}}, "modulus_under_this_load_from_the_elastic_constants_r2SCAN_GPa": 65, "the_same_from_a_parabola_through_the_path's_first_three_points_r2SCAN_GPa": 66, "structure_r2SCAN": {"cell_ang": [[1.955, 1.955, 0.0], [0.0, 1.955, 1.955], [1.955, 0.0, 1.955]], "atoms_ang": ["Pd 0.000 0.000 0.000"]}}, "path_r2SCAN": {"columns": ["strain_percent", "stress_GPa", "energy_meV_per_atom", "volume_change_percent", "strain_along_x_percent", "strain_along_y_percent", "the_Pd–Pd_bond_that_stretches_most_ang"], "rows": ["0.0 | 0.0 | 0.0 | 0.0 | 0.0 | 0.0 | 2.765", "1.0 | 0.68 | 0.3 | 0.1 | -0.4 | -0.4 | 2.773", "2.5 | 1.77 | 2.0 | 0.4 | -1.0 | -1.0 | 2.785", "5.0 | 3.55 | 8.1 | 0.8 | -2.0 | -2.0 | 2.808", "7.5 | 5.59 | 18.3 | 1.5 | -2.8 | -2.8 | 2.833", "10.0 | 8.23 | 33.4 | 2.4 | -3.5 | -3.5 | 2.86", "12.5 | 11.2 | 54.6 | 3.5 | -4.1 | -4.1 | 2.89", "15.0 | 14.1 | 81.9 | 4.7 | -4.6 | -4.6 | 2.921", "17.5 | 16.7 | 114.8 | 6.1 | -5.0 | -5.0 | 2.954", "20.0 | 18.9 | 152.5 | 7.5 | -5.3 | -5.3 | 2.988", "22.5 | 20.7 | 194.0 | 9.0 | -5.7 | -5.7 | 3.023", "25.0 | 22.0 | 238.5 | 10.6 | -6.0 | -6.0 | 3.058", "27.5 | 22.9 | 284.9 | 12.1 | -6.2 | -6.2 | 3.094", "30.0 | 23.6 | 332.9 | 13.7 | -6.5 | -6.5 | 3.131", "32.5 | 24.0 | 381.7 | 15.4 | -6.7 | -6.7 | 3.168", "35.0 | 24.3 | 430.9 | 17.1 | -6.9 | -6.9 | 3.206", "37.5 | 24.4 | 480.3 | 18.8 | -7.0 | -7.0 | 3.245", "40.0 | 24.3 | 529.5 | 20.6 | -7.2 | -7.2 | 3.284", "42.5 | 24.1 | 578.5 | 22.5 | -7.3 | -7.3 | 3.324", "45.0 | 23.8 | 626.8 | 24.3 | -7.4 | -7.4 | 3.364"]}, "tests_of_stability_r2SCAN": {"columns": ["strain_percent", "lowest_phonon", "stiffness_of_the_softest_long_wave_GPa"], "rows": ["7.5 | 2.20 THz at q = (0, 0.5, -0.5) | -1.6", "10.0 | 1.96 THz at q = (0, 0.5, -0.5) | -3.6", "12.5 | 1.66 THz at q = (0, 0.5, -0.5) | -5.8", "20.0 | 0.93i THz at q = (0.5, 1, 0) | -12.1", "30.0 | 3.11i THz at q = (0.5, 1, 0) | -30.7"]}, "path_PBEsol_strain_percent_and_stress_GPa": "0.0 0.03; 1.0 0.9; 2.5 2.33; 5.0 4.78; 7.5 7.42; 10.0 10.6; 12.5 14.0; 15.0 17.1; 17.5 20.0; 20.0 22.4; 22.5 24.3; 25.0 25.7; 27.5 26.8; 30.0 27.6; 32.5 28.1; 35.0 28.4; 37.5 28.4; 40.0 28.3; 42.5 28.0; 45.0 27.6", "path_RPBE_strain_percent_and_stress_GPa": "0.0 -0.01; 1.0 0.63; 2.5 1.66; 5.0 3.39; 7.5 5.33; 10.0 7.61; 12.5 10.1; 15.0 12.5; 17.5 14.7; 20.0 16.4; 22.5 17.8; 25.0 18.8; 27.5 19.6; 30.0 20.1; 32.5 20.3; 35.0 20.4; 37.5 20.4; 40.0 20.2; 42.5 19.9", "at_the_highest_stress_r2SCAN": {"space_group": "I4/mmm (139)", "stresses_xx_yy_zz_yz_xz_xy_GPa_tension_positive": [-0.04, -0.04, 24.4, 0.0, 0.0, 0.0], "bonds_in_the_cell_with_their_lengths_unstrained_and_here_ang": ["4 Pd–Pd: 2.76 to 3.24", "2 Pd–Pd: 2.76 to 2.57"], "structure": {"cell_ang": [[1.817, 1.817, 0.0], [0.0, 1.817, 2.688], [1.817, 0.0, 2.688]], "atoms_ang": ["Pd 0.000 0.000 0.000"]}}, "run_times": ["r²SCAN relaxation of the crystal, in VASP (1 atoms): 197 s on 16 vCPUs (AMD EPYC).", "r²SCAN relaxations along the path, in VASP, 2 runs (1 atoms): 194 to 1,219 s each on 16 vCPUs (AMD EPYC).", "r²SCAN single point at the peak, and a trial of moments, in VASP (1 atoms): 361 s on 16 vCPUs (AMD EPYC).", "r²SCAN phonons and stiffness of the unstrained crystal, in VASP (32 atoms): 3,140 s on 32 vCPUs (Intel Xeon).", "r²SCAN phonons and stiffness of the strained crystal, in VASP, 5 runs (32 atoms): 4,400 to 8,701 s each on 32 vCPUs (AMD EPYC, Intel Xeon).", "PBEsol relaxation of the crystal, in VASP (1 atoms): 32 s on 16 vCPUs (AMD EPYC).", "PBEsol relaxations along the path, in VASP (1 atoms): 652 s on 16 vCPUs (AMD EPYC).", "RPBE relaxation of the crystal, in VASP (1 atoms): 26 s on 16 vCPUs (AMD EPYC).", "RPBE relaxations along the path, in VASP (1 atoms): 674 s on 16 vCPUs (AMD EPYC)."]}